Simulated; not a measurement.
{"series": "Diffusion of Si along interfaces of Al (fcc)", "what_changes": "the liner or cap", "about": "These values are gathered from the members' own records, and the series may have further members that aren't given here. A pair of members is compared in the methods that have both. The methods disagree on it if two put it in opposite orders, each by more than any stated margin, and it's otherwise too close to tell if one is within that margin. Signs are counted likewise. A percentage is null where the mean size is within the margin. Agreement between methods doesn't show that they're right.", "quantities": [{"quantity": "activation energy in the easiest direction, in eV", "methods_and_checks": ["r²SCAN forms and saddles in the DFT code, from a learned potential's search, with the other methods as single points on those structures, scaled to their own lattices. They're at 0 K, with one defect in a small periodic cell. Each activation energy counts from the lowest state in its own cell, so an interface that binds the mover can have a higher one than the crystal and still carry more. H, B, C, N and O were made to travel only as interstitials. Guests weren't tried inside the liner or cap. This sort missed its lab check, of activation energies along wires' interfaces. Differences between liners or caps were off by 0.39 eV, or 128% of their measured size. Real liners and caps are often amorphous, and ours are crystals."], "members": [{"member": "coherent interface of Al(111) with Ti-terminated TiN(111)", "r²SCAN": 1.69, "PBEsol": 1.57, "RPBE": 1.4}, {"member": "coincidence interface of Al(111) with N-terminated TiN(111)", "note": "This cell has three times the area of our usual one for this interface, in which a defect can join its own image, so other movers' values in that one aren't strictly comparable.", "r²SCAN": 1.19, "PBEsol": 1.22, "RPBE": 1.05}, {"member": "coincidence interface of Al(111) with Ti-terminated TiN(111)", "r²SCAN": 1.54, "PBEsol": 1.45, "RPBE": 1.32}], "agreement": {"margin": 0.05, "all methods": {"on_each_member's_sign": {"agree": 3, "disagree": 0}, "on_each_pair's_order": {"agree": 3, "disagree": 0}}, "PBEsol against r²SCAN": {"on_each_member's_sign": {"agree": 3, "disagree": 0}, "on_each_pair's_order": {"agree": 3, "disagree": 0}, "mean_difference": -0.06, "mean_absolute_difference_as_percent_of_the_mean_size": 5.4, "mean_absolute_difference_in_changes_between_members_as_percent_of_their_mean_size": 30.0}, "RPBE against r²SCAN": {"on_each_member's_sign": {"agree": 3, "disagree": 0}, "on_each_pair's_order": {"agree": 3, "disagree": 0}, "mean_difference": -0.217, "mean_absolute_difference_as_percent_of_the_mean_size": 14.7, "mean_absolute_difference_in_changes_between_members_as_percent_of_their_mean_size": 30.0}}}, {"quantity": "segregation energy of the lowest state, in eV (negative where it's bound)", "methods_and_checks": ["r²SCAN forms and saddles in the DFT code, from a learned potential's search, with the other methods as single points on those structures, scaled to their own lattices. They're at 0 K, with one defect in a small periodic cell. Each activation energy counts from the lowest state in its own cell, so an interface that binds the mover can have a higher one than the crystal and still carry more. H, B, C, N and O were made to travel only as interstitials. Guests weren't tried inside the liner or cap. This sort missed its lab check, of activation energies along wires' interfaces. Differences between liners or caps were off by 0.39 eV, or 128% of their measured size. Real liners and caps are often amorphous, and ours are crystals."], "members": [{"member": "coherent interface of Al(111) with Ti-terminated TiN(111)", "r²SCAN": -0.4, "PBEsol": -0.34, "RPBE": -0.31}, {"member": "coincidence interface of Al(111) with N-terminated TiN(111)", "note": "This cell has three times the area of our usual one for this interface, in which a defect can join its own image, so other movers' values in that one aren't strictly comparable.", "r²SCAN": -0.29, "PBEsol": -0.19, "RPBE": -0.2}, {"member": "coincidence interface of Al(111) with Ti-terminated TiN(111)", "r²SCAN": -0.63, "PBEsol": -0.5, "RPBE": -0.5}], "agreement": {"margin": 0.05, "all methods": {"on_each_member's_sign": {"agree": 3, "disagree": 0}, "on_each_pair's_order": {"agree": 3, "disagree": 0}}, "PBEsol against r²SCAN": {"on_each_member's_sign": {"agree": 3, "disagree": 0}, "on_each_pair's_order": {"agree": 3, "disagree": 0}, "mean_difference": 0.0967, "mean_absolute_difference_as_percent_of_the_mean_size": 22.0, "mean_absolute_difference_in_changes_between_members_as_percent_of_their_mean_size": 20.6}, "RPBE against r²SCAN": {"on_each_member's_sign": {"agree": 3, "disagree": 0}, "on_each_pair's_order": {"agree": 3, "disagree": 0}, "mean_difference": 0.103, "mean_absolute_difference_as_percent_of_the_mean_size": 23.5, "mean_absolute_difference_in_changes_between_members_as_percent_of_their_mean_size": 11.8}}}, {"quantity": "activation energy in the easiest direction less the perfect crystal's, in eV", "methods_and_checks": ["r²SCAN forms and saddles in the DFT code, from a learned potential's search, with the other methods as single points on those structures, scaled to their own lattices. They're at 0 K, with one defect in a small periodic cell. Each activation energy counts from the lowest state in its own cell, so an interface that binds the mover can have a higher one than the crystal and still carry more. H, B, C, N and O were made to travel only as interstitials. Guests weren't tried inside the liner or cap. This sort missed its lab check, of activation energies along wires' interfaces. Differences between liners or caps were off by 0.39 eV, or 128% of their measured size. Real liners and caps are often amorphous, and ours are crystals."], "members": [{"member": "coherent interface of Al(111) with Ti-terminated TiN(111)", "r²SCAN": 0.35, "PBEsol": 0.29, "RPBE": 0.29}, {"member": "coincidence interface of Al(111) with N-terminated TiN(111)", "note": "This cell has three times the area of our usual one for this interface, in which a defect can join its own image, so other movers' values in that one aren't strictly comparable.", "r²SCAN": -0.15, "PBEsol": -0.06, "RPBE": -0.07}, {"member": "coincidence interface of Al(111) with Ti-terminated TiN(111)", "r²SCAN": 0.19, "PBEsol": 0.17, "RPBE": 0.21}], "agreement": {"margin": 0.05, "all methods": {"on_each_member's_sign": {"agree": 3, "disagree": 0}, "on_each_pair's_order": {"agree": 3, "disagree": 0}}, "PBEsol against r²SCAN": {"on_each_member's_sign": {"agree": 3, "disagree": 0}, "on_each_pair's_order": {"agree": 3, "disagree": 0}, "mean_difference": 0.00333, "mean_absolute_difference_as_percent_of_the_mean_size": 24.6, "mean_absolute_difference_in_changes_between_members_as_percent_of_their_mean_size": 30.0}, "RPBE against r²SCAN": {"on_each_member's_sign": {"agree": 3, "disagree": 0}, "on_each_pair's_order": {"agree": 3, "disagree": 0}, "mean_difference": 0.0133, "mean_absolute_difference_as_percent_of_the_mean_size": 23.2, "mean_absolute_difference_in_changes_between_members_as_percent_of_their_mean_size": 28.0}}}, {"quantity": "activation energy of that mover's dilute flux in the easiest direction less the perfect crystal's, in eV (with the segregation energy counted)", "methods_and_checks": ["r²SCAN forms and saddles in the DFT code, from a learned potential's search, with the other methods as single points on those structures, scaled to their own lattices. They're at 0 K, with one defect in a small periodic cell. Each activation energy counts from the lowest state in its own cell, so an interface that binds the mover can have a higher one than the crystal and still carry more. H, B, C, N and O were made to travel only as interstitials. Guests weren't tried inside the liner or cap. This sort missed its lab check, of activation energies along wires' interfaces. Differences between liners or caps were off by 0.39 eV, or 128% of their measured size. Real liners and caps are often amorphous, and ours are crystals."], "members": [{"member": "coherent interface of Al(111) with Ti-terminated TiN(111)", "r²SCAN": -0.05, "PBEsol": -0.05, "RPBE": -0.02}, {"member": "coincidence interface of Al(111) with N-terminated TiN(111)", "note": "This cell has three times the area of our usual one for this interface, in which a defect can join its own image, so other movers' values in that one aren't strictly comparable.", "r²SCAN": -0.44, "PBEsol": -0.25, "RPBE": -0.27}, {"member": "coincidence interface of Al(111) with Ti-terminated TiN(111)", "r²SCAN": -0.44, "PBEsol": -0.32, "RPBE": -0.29}], "agreement": {"margin": 0.05, "all methods": {"on_each_member's_sign": {"agree": 2, "disagree": 0, "too_close_to_tell": 1}, "on_each_pair's_order": {"agree": 2, "disagree": 0, "too_close_to_tell": 1}}, "PBEsol against r²SCAN": {"on_each_member's_sign": {"agree": 2, "disagree": 0, "too_close_to_tell": 1}, "on_each_pair's_order": {"agree": 2, "disagree": 0, "too_close_to_tell": 1}, "mean_difference": 0.103, "mean_absolute_difference_as_percent_of_the_mean_size": 33.3, "mean_absolute_difference_in_changes_between_members_as_percent_of_their_mean_size": 48.7}, "RPBE against r²SCAN": {"on_each_member's_sign": {"agree": 2, "disagree": 0, "too_close_to_tell": 1}, "on_each_pair's_order": {"agree": 2, "disagree": 0, "too_close_to_tell": 1}, "mean_difference": 0.117, "mean_absolute_difference_as_percent_of_the_mean_size": 37.6, "mean_absolute_difference_in_changes_between_members_as_percent_of_their_mean_size": 35.9}}}]}